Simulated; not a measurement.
{"series": "The size of a vacancy of Zn in crystals with a gap, at the charge -2", "what_changes": "the host", "about": "These values are gathered from the members' own records, and the series may have further members that aren't given here. A pair of members is compared in the methods that have both. The methods disagree on it if two put it in opposite orders, each by more than any stated margin, and it's otherwise too close to tell if one is within that margin. Signs are counted likewise. A percentage is null where the mean size is within the margin. Agreement between methods doesn't show that they're right.", "quantities": [{"quantity": "the relaxation volume with the Fermi level tied to the valence band's edge, in Å³", "methods_and_checks": ["Plane-wave PAW DFT, from supercells' stresses, with each method on its own lattice. Against measurements, and as a share of their mean size, HSE06 missed the volumes of 12 dopants in Si, Ge, GaAs and diamond by 20% on average, the pressure shifts of 16 levels in Si, Ge, GaAs and InP by 19%, and the traceless dipoles of 6 defects in Si and diamond by 26%, with every clear sign right. Most of those levels' shifts are largely the band's own. No other host was checked, and so no oxide or nitride."], "members": [{"member": "crystalline InGaZnO4 with Ga and Zn ordered", "HSE06": -1.0, "DD-r²SCAN": -1.4, "r²SCAN": -2.4}, {"member": "wurtzite ZnO", "HSE06": 2.2, "DD-r²SCAN": 1.3, "r²SCAN": -0.1, "HSEsol": 1.5}, {"member": "zinc-blende ZnS", "HSE06": -7.2, "DD-r²SCAN": -8.1, "r²SCAN": -9.0}, {"member": "zinc-blende ZnSe", "HSE06": -11.4, "DD-r²SCAN": -11.9, "r²SCAN": -12.8, "HSEsol": -13.7}, {"member": "zinc-blende ZnTe", "HSE06": -16.9, "DD-r²SCAN": -16.5, "r²SCAN": -17.2, "HSEsol": -19.4}], "agreement": {"margin": 0.7, "all methods": {"on_each_member's_sign": {"agree": 4, "disagree": 0, "too_close_to_tell": 1}, "on_each_pair's_order": {"agree": 10, "disagree": 0}}, "DD-r²SCAN against HSE06": {"on_each_member's_sign": {"agree": 5, "disagree": 0}, "on_each_pair's_order": {"agree": 10, "disagree": 0}, "mean_difference": -0.46, "mean_absolute_difference_as_percent_of_the_mean_size": 8.0, "mean_absolute_difference_in_changes_between_members_as_percent_of_their_mean_size": 6.4}, "r²SCAN against HSE06": {"on_each_member's_sign": {"agree": 4, "disagree": 0, "too_close_to_tell": 1}, "on_each_pair's_order": {"agree": 10, "disagree": 0}, "mean_difference": -1.44, "mean_absolute_difference_as_percent_of_the_mean_size": 18.6, "mean_absolute_difference_in_changes_between_members_as_percent_of_their_mean_size": 9.1}, "HSEsol against HSE06": {"on_each_member's_sign": {"agree": 3, "disagree": 0}, "on_each_pair's_order": {"agree": 3, "disagree": 0}, "mean_difference": -1.83, "mean_absolute_difference_as_percent_of_the_mean_size": 18.0, "mean_absolute_difference_in_changes_between_members_as_percent_of_their_mean_size": 9.4}}}]}